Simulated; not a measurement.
{"solid": "Ru", "about": "An element, for the thermochemistry of conductors' atomic layer deposition. It was relaxed from a database's structure, with no shaking. No other forms were searched, so this needn't be the lowest or the usual one.", "method": "Plane-wave PAW DFT, with no Hubbard U or spin–orbit coupling. rev-vdW-DF2 made the structures, and the other functionals are single points on those. Each energy had a search for lower electronic states, and is extrapolated to no smearing. optB88-vdW is close kin to rev-vdW-DF2, so their agreement shows little, and RPBE has no dispersion, which leaves layered and molecular crystals strained or unbound. Every functional's thermal terms come from rev-vdW-DF2's harmonic phonons (by phonopy), at a fixed volume, with no electronic, magnetic or configurational entropy. Melting, sublimation and other changes of phase are ignored.", "in_rev-vdW-DF2": {"space_group": "P6_3/mmc (194)", "volume_in_Å³_an_atom": 13.6, "shortest_distances_in_Å": {"Ru–Ru": 2.649}, "structure": {"cell": {"a_Å": 2.711, "b_Å": 2.711, "c_Å": 4.276, "alpha": 90.0, "beta": 90.0, "gamma": 120.0}, "fractional_positions": "Ru 0.3333 0.6667 0.2500; Ru 0.6667 0.3333 0.7500"}, "phonons": {"atoms_in_the_supercell": 78, "highest_in_cm⁻¹_with_no_LO–TO_splitting": 261, "zero_point_energy_in_eV_an_atom": 0.036, "entropy_at_298_K_in_J/K_a_mole_of_formula_units": 27.9}}, "relaxed_in_each_other_functional": {"r²SCAN+rVV10": {"volume_changes_by_percent": -1.6}, "optB88-vdW": {"volume_changes_by_percent": 1.6}, "RPBE": {"volume_changes_by_percent": 2.6}}, "run_times": ["rev-vdW-DF2 relaxation of a crystal (2 atoms): 4 s on 16 vCPUs (AMD EPYC).", "rev-vdW-DF2 single point, with a search for lower electronic states (2 atoms): 6 s on 16 vCPUs (AMD EPYC).", "r²SCAN+rVV10 single point, with a search for lower electronic states (2 atoms): 9 s on 16 vCPUs (AMD EPYC).", "optB88-vdW single point, with a search for lower electronic states (2 atoms): 6 s on 16 vCPUs (AMD EPYC).", "RPBE single point, with a search for lower electronic states (2 atoms): 5 s on 16 vCPUs (AMD EPYC).", "rev-vdW-DF2 forces for phonopy's finite displacements, in the DFT code (78 atoms): 302 s on 16 vCPUs (AMD EPYC).", "r²SCAN+rVV10 relaxation of a crystal (2 atoms): 5 s on 16 vCPUs (AMD EPYC).", "optB88-vdW relaxation of a crystal (2 atoms): 5 s on 16 vCPUs (AMD EPYC).", "RPBE relaxation of a crystal (2 atoms): 4 s on 16 vCPUs (AMD EPYC)."]}